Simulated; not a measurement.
{"subject": "Diffusion of H as an interstitial along the coincidence interface of C54 TiSi2(001) with Ru(0001)", "series": ["Interstitials diffusing along the coincidence interface of C54 TiSi2(001) with Ru(0001), in which the moving element changes", "Diffusion of H as an interstitial along interfaces of TiSi2 (C54), in which the liner or cap changes"], "method": "Plane-wave PAW r²SCAN, at a cutoff of 510 eV, with no spin–orbit coupling, zero-point energy, tunnelling or entropy. The periodic cell has 132 sites and one defect, 9.5 Å from its images. Its size is fixed, as are the atoms at its second interface, 14.9 Å away through the TiSi2 and 8.3 Å on the other side. The perfect crystal's cell has 96 sites, and meshes that are about as dense. A learned potential proposed the defect's forms and the hops between them, some of several atoms at once, from 4.5 Å into the TiSi2, where heights are negative, to 1.0 Å beyond the interface. The guest wasn't tried on the sites of the Ru or inside that, where it may lie lower. An optimiser of ours then relaxed on r²SCAN's forces the forms that might be lowest, and the forms and saddles of the lowest routes, aiming at 0.03 eV/Å, on 6 k-points and with a Gaussian smearing of 0.25 eV. Those runs had no spin. Hops in which atoms pass from site to site in a ring round the cell, or that take an antisite about half its width from the rest of the defect, were left out. Each relaxed hop was traced from end to end, in steps that move no atom by more than about 0.7 Å, so a short one may have no points but its ends and its top. No frequencies were calculated. Each energy is a single point on 31 k-points, with a search for lower electronic states, extrapolated from a smearing of 0.15 eV. There the program solves a few k-points and interpolates to the rest, and the search's trials take a coarser mesh. The other methods are such single points on r²SCAN's deciding structures, on 31 k-points, scaled to their own volume of TiSi2: PBEsol (480 eV, lengths × 0.996) and RPBE (480 eV, lengths × 1.0114). Lengths, charges and moments are r²SCAN's. A route is a chain of hops that carries H on without end, at least partly along the named direction, and its migration barrier is its highest point over that defect's lowest form. Each migration barrier counts from the lowest state in its own cell, so where the interface binds the mover it can have a higher one than the crystal and still carry more.", "known_errors": "In random cases without a gap, a second search, twice as hard and on another potential, changed the easiest direction's value by 0.03 eV on average (2% of the mean value), and by over 0.1 eV in 4 of 32, and the other direction's by 0.02 eV on average (1% of the mean value), and by over 0.1 eV in 3 of 32. In tests, mostly of metals' grain boundaries, a new search in a cell of about twice the area changed the easiest direction's value by 0.15 eV on average (8% of the mean value), and by over 0.1 eV in 7 of 12, and the other direction's by 0.13 eV on average (6% of the mean value), and by over 0.1 eV in 3 of 11. One ordered boundary or interface at 0 K isn't a real one, which is more disordered and has many routes.", "lab_check": "This sort missed its lab check, of activation energies along wires' interfaces. Differences between liners or caps were off by 0.39 eV, or 128% of their measured size. Real liners and caps are often amorphous, and ours are crystals.", "clean_interface": {"method": "r²SCAN", "surface_cells_of_wire_and_partner": [1, 3], "angle_between_their_shortest_lattice_vectors_deg": 29.9, "wire_strain_percent": 0, "partner_principal_strains_percent": [2.0, 1.4], "wire_thickness_A": 14.9, "partner_thickness_A": 8.4, "wire_atoms_in_a_full_layer": 12, "wire_atoms_added_at_the_interface": 0, "wires_outer_layers": [{"atoms": 12, "spacing_from_the_partners_first_layer_A": 1.99}], "pairs_across_the_interface": {"Si-Ru": {"shortest_A": 2.45, "within_3.08_A": {"pairs_per_nm2": 30.5, "mean_A": 2.51}}, "Ti-Ru": {"shortest_A": 2.61, "within_3.67_A": {"pairs_per_nm2": 15.3, "mean_A": 2.63}}}, "work_of_separation_J_m2": 4.92, "work_of_parting_one_layer_within_the_wire_J_m2": 3.43, "found_by": "learned potentials' searches over translations and the number of the wire's formula units, with the lowest forms relaxed in r²SCAN. The orientation and termination were chosen, and the interface was kept sharp."}, "doubts": ["Some of these results are doubtful; see the notes after them."], "in_the_perfect_crystal": [{"defect": "H as an interstitial", "searched": {"PET-MAD": {"starts": 29, "forms": 3, "paths": 83}, "r²SCAN": {"forms": 1, "paths": 2, "further_tops_looked_at": 7}}, "forms": [{"form": "A", "H": {"neighbours_A": {"Si": [1.79, 1.83], "Ti": [1.82, 1.85]}, "next_atom_beyond_those_A": 2.47, "Voronoi_volume_A3": 8.0, "Bader_charge_e": -0.68}, "over_the_lowest_form_eV": {"r²SCAN": 0.0}}], "main_hops": [{"hop": 1, "between_forms": ["A", "A"], "atoms_that_move_A": [["H", 1.82]], "H_at_the_top": {"neighbours_A": {"Si": [1.63], "Ti": [1.76, 1.77]}, "next_atom_beyond_those_A": 2.23, "Voronoi_volume_A3": 8.4, "Bader_charge_e": -0.74}, "top_over_its_two_ends_eV": {"r²SCAN": [0.19, 0.19]}, "top_over_the_lowest_form_eV": {"r²SCAN": 0.19}}, {"hop": 2, "between_forms": ["A", "A"], "atoms_that_move_A": [["H", 2.91]], "H_at_the_top": {"neighbours_A": {"Si": [1.67, 1.67], "Ti": [1.79]}, "next_atom_beyond_those_A": 2.38, "Voronoi_volume_A3": 8.5, "Bader_charge_e": -0.86}, "top_over_its_two_ends_eV": {"r²SCAN": [0.39, 0.39]}, "top_over_the_lowest_form_eV": {"r²SCAN": 0.39}}], "lowest_route_in_any_direction": {"hops_in_a_repeat": 4, "repeat_A": 4.75, "highest_hop": 2, "migration_barrier_eV": {"r²SCAN": 0.39, "PBEsol": 0.44, "RPBE": 0.38}}}], "at_the_interface": [{"defect": "H as an interstitial", "searched": {"PET-MAD": {"starts": 103, "forms": 23, "paths": 336}, "r²SCAN": {"forms": 6, "paths": 2, "further_tops_looked_at": 13}}, "forms": [{"form": "A", "H": {"height_A": -2.18, "neighbours_A": {"Si": [1.79, 1.9], "Ti": [1.81, 1.82]}, "next_atom_beyond_those_A": 2.44, "Voronoi_volume_A3": 8.1, "Bader_charge_e": -0.67}, "over_the_lowest_form_eV": {"r²SCAN": 0.0}}, {"form": "B", "H": {"height_A": -2.07, "neighbours_A": {"Ti": [1.81, 1.83], "Si": [1.82, 1.84]}, "next_atom_beyond_those_A": 2.42, "Voronoi_volume_A3": 8.0, "Bader_charge_e": -0.67}, "over_the_lowest_form_eV": {"r²SCAN": 0.05}}, {"form": "C", "H": {"height_A": 0.28, "neighbours_A": {"Ru": [1.73, 1.74, 1.92], "Si": [2.07, 2.13], "Ti": [2.08]}, "next_atom_beyond_those_A": 3.13, "Voronoi_volume_A3": 7.4, "Bader_charge_e": -0.28}, "over_the_lowest_form_eV": {"r²SCAN": 0.2}}, {"form": "D", "H": {"height_A": 0.34, "neighbours_A": {"Ru": [1.73, 1.74, 1.85], "Ti": [1.99]}, "next_atom_beyond_those_A": 2.24, "Voronoi_volume_A3": 7.6, "Bader_charge_e": -0.29}, "over_the_lowest_form_eV": {"r²SCAN": 0.27}}], "main_hops": [{"hop": 1, "between_forms": ["C", "D"], "atoms_that_move_A": [["H", 2.9]], "H_at_the_top": {"height_A": 1.64, "neighbours_A": {"Ru": [1.67, 1.69, 1.7]}, "next_atom_beyond_those_A": 2.26, "Voronoi_volume_A3": 8.2, "Bader_charge_e": -0.25}, "top_over_its_two_ends_eV": {"r²SCAN": [0.18, 0.11]}, "top_over_the_lowest_form_eV": {"r²SCAN": 0.38}}, {"hop": 2, "between_forms": ["C", "D"], "atoms_that_move_A": [["H", 2.83]], "H_at_the_top": {"height_A": 1.64, "neighbours_A": {"Ru": [1.67, 1.69, 1.69]}, "next_atom_beyond_those_A": 2.28, "Voronoi_volume_A3": 8.3, "Bader_charge_e": -0.25}, "top_over_its_two_ends_eV": {"r²SCAN": [0.2, 0.13]}, "top_over_the_lowest_form_eV": {"r²SCAN": 0.4}}], "lowest_route_along_[110]": {"hops_in_a_repeat": 2, "repeat_A": {"[110]": 2.4, "the normal to [110]": 4.13}, "highest_hop": 2, "migration_barrier_eV": {"r²SCAN": 0.4, "PBEsol": 0.46, "RPBE": 0.37}}, "lowest_route_along_the_normal_to_[110]": {"hops_in_a_repeat": 2, "repeat_A": {"[110]": 2.4, "the normal to [110]": 4.13}, "highest_hop": 2, "migration_barrier_eV": {"r²SCAN": 0.4, "PBEsol": 0.46, "RPBE": 0.37}}}], "result": {"in the perfect crystal": {"migration_barrier_eV": {"r²SCAN": 0.39, "PBEsol": 0.44, "RPBE": 0.38}}, "along [110]": {"migration_barrier_eV": {"r²SCAN": 0.4, "PBEsol": 0.46, "RPBE": 0.37}}, "along the normal to [110]": {"migration_barrier_eV": {"r²SCAN": 0.4, "PBEsol": 0.46, "RPBE": 0.37}}, "segregation_energy_eV_negative_if_bound": {"r²SCAN": -0.11, "PBEsol": -0.1, "RPBE": -0.11}, "easiest_top_over_the_lowest_state_in_the_perfect_crystal_eV": {"r²SCAN": 0.29, "PBEsol": 0.36, "RPBE": 0.26}, "easiest_direction_less_the_perfect_crystal_eV": {"r²SCAN": 0.01, "PBEsol": 0.02, "RPBE": -0.02}, "agreement": "In r²SCAN, PBEsol and RPBE the difference is within 0.05 eV of zero.", "with_the_segregation_energy_counted": {"about": "That difference plus the segregation energy is the change in the activation energy of the flux that this defect carries, while it's dilute and in equilibrium with the perfect crystal. A strongly bound one soon fills its sites, and then gains less. Another defect may carry more.", "easiest_direction_less_the_perfect_crystal_eV": {"r²SCAN": -0.1, "PBEsol": -0.08, "RPBE": -0.13}, "agreement": "The methods agree on the sign. In r²SCAN, PBEsol and RPBE that flux has a lower activation energy along the interface. They span 0.05 eV, or 38% of the largest."}, "log10_rates": {"about": "The common logarithm of (kT/h) exp(−E/kT), per second, with that migration barrier as E. The prefactor is assumed, and entropies and correlation are left out, so it may be off by a few powers of ten. It's for a defect that is already there.", "at_100_C": {"easiest direction": {"r²SCAN": 7.5, "PBEsol": 6.7, "RPBE": 7.9, "spread": 1.2}, "perfect crystal": {"r²SCAN": 7.6, "PBEsol": 6.9, "RPBE": 7.8, "spread": 0.9}}, "at_400_C": {"easiest direction": {"r²SCAN": 10.2, "PBEsol": 9.7, "RPBE": 10.4, "spread": 0.7}, "perfect crystal": {"r²SCAN": 10.2, "PBEsol": 9.9, "RPBE": 10.3, "spread": 0.4}}}}, "structures": {"of": "H as an interstitial, at the interface, relaxed in r²SCAN", "cell_A": [[9.5153, 0.0, 0.0], [4.7153, 8.2648, 0.0], [-1.969, -2.0813, 23.2306]], "interface_at_z_A": 11.62, "symbols": "Ti Si Si Ti Si Si Ru Ru Ru Ru Ru Ru Ti Si Si Ti Si Si Ru Ru Ru Ru Ru Ru Ti Si Si Ti Si Si Ti Si Si Ti Si Si Ti Si Si Ti Si Si Ti Si Si Ti Si Si Ti Si Si Ti Si Si Ti Si Si Ti Si Si Ru Ru Ru Ru Ru Ru Ru Ru Ru Ru Ru Ru Ru Ru Ru Ru Ru Ru Ti Si Si Ti Si Si Ti Si Si Ti Si Si Ti Si Si Ti Si Si Ti Si Si Ti Si Si Ti Si Si Ti Si Si Ti Si Si Ti Si Si Ru Ru Ru Ru Ru Ru Ru Ru Ru Ru Ru Ru Ru Ru Ru Ru Ru Ru H", "lowest_form_A": [[4.13, 1.4, 21.06], [4.1, -1.3, 20.88], [6.51, -0.01, 20.89], [1.77, -2.74, 21.06], [-0.66, -1.3, 20.88], [1.76, -0.01, 20.89], [0.09, -2.74, 18.99], [4.83, 0.02, 18.95], [4.85, -2.74, 18.99], [2.44, -1.38, 18.91], [2.47, -4.11, 18.95], [7.2, -1.38, 18.91], [11.24, 5.53, 21.06], [11.22, 2.83, 20.88], [13.63, 4.13, 20.89], [8.88, 1.4, 21.06], [6.46, 2.83, 20.88], [8.87, 4.13, 20.89], [7.21, 1.39, 18.99], [11.94, 4.15, 18.95], [11.97, 1.39, 18.99], [9.56, 2.75, 18.91], [9.59, 0.02, 18.95], [14.32, 2.75, 18.91], [3.0, -0.6, 23.1], [5.33, -1.98, 23.14], [5.42, 0.78, 23.13], [0.64, -4.73, 23.1], [0.57, -1.98, 23.14], [3.06, -3.35, 23.13], [7.35, 1.48, 2.03], [7.41, -1.26, 2.03], [2.58, -4.05, 2.02], [5.0, -2.65, 2.04], [2.65, -1.26, 2.03], [4.94, 0.08, 2.02], [6.17, -0.59, 4.16], [6.13, 2.14, 4.16], [1.46, -3.33, 4.16], [1.41, -0.6, 4.16], [3.77, -1.99, 4.16], [3.82, 0.8, 4.16], [8.56, -0.6, 6.28], [6.2, 0.81, 6.29], [1.39, -2.0, 6.3], [3.79, -0.6, 6.29], [3.85, -3.32, 6.29], [6.14, -2.0, 6.3], [4.96, 1.46, 8.46], [7.33, 0.02, 8.4], [0.26, -1.25, 8.43], [2.61, -2.68, 8.46], [2.56, 0.03, 8.41], [5.01, -1.25, 8.43], [0.15, -2.69, 10.5], [7.32, -1.36, 10.68], [2.54, -4.0, 10.71], [4.91, -2.66, 10.51], [2.54, -1.35, 10.68], [4.87, 0.08, 10.68], [-0.7, -1.38, 12.61], [4.01, 1.38, 12.66], [4.05, -1.37, 12.61], [1.66, 0.02, 12.57], [1.65, -2.74, 12.66], [6.42, 0.02, 12.56], [0.08, -2.74, 14.74], [4.83, 0.01, 14.75], [4.84, -2.74, 14.73], [2.45, -1.37, 14.75], [2.47, -4.12, 14.75], [7.21, -1.37, 14.74], [-0.72, -1.37, 16.81], [4.02, 1.38, 16.84], [4.04, -1.37, 16.81], [1.66, 0.01, 16.81], [1.66, -2.75, 16.84], [6.42, 0.01, 16.81], [10.11, 3.54, 23.1], [12.44, 2.15, 23.14], [12.53, 4.92, 23.13], [7.75, -0.6, 23.1], [7.69, 2.15, 23.14], [10.18, 0.78, 23.13], [14.47, 5.61, 2.04], [14.53, 2.88, 2.03], [9.7, 0.08, 2.02], [12.11, 1.48, 2.04], [9.77, 2.88, 2.03], [12.06, 4.22, 2.02], [13.28, 3.54, 4.16], [13.24, 6.28, 4.16], [8.57, 0.79, 4.15], [8.53, 3.54, 4.16], [10.88, 2.14, 4.16], [10.93, 4.93, 4.16], [15.67, 3.54, 6.29], [13.31, 4.95, 6.28], [8.51, 2.1, 6.27], [10.91, 3.54, 6.28], [10.96, 0.81, 6.29], [13.26, 2.13, 6.29], [12.09, 5.59, 8.46], [14.4, 4.2, 8.38], [7.5, 2.94, 8.38], [9.72, 1.47, 8.46], [9.72, 4.2, 8.42], [12.12, 2.88, 8.42], [7.29, 1.45, 10.48], [14.34, 2.78, 10.73], [9.63, 0.09, 10.67], [12.02, 1.46, 10.5], [9.66, 2.78, 10.69], [11.98, 4.23, 10.68], [6.41, 2.76, 12.59], [11.13, 5.52, 12.66], [11.17, 2.76, 12.61], [8.79, 4.15, 12.59], [8.77, 1.39, 12.65], [13.52, 4.17, 12.6], [7.19, 1.39, 14.72], [11.94, 4.15, 14.76], [11.95, 1.38, 14.73], [9.57, 2.76, 14.75], [9.59, 0.02, 14.75], [14.33, 2.76, 14.74], [6.4, 2.76, 16.81], [11.13, 5.52, 16.84], [11.16, 2.76, 16.82], [8.78, 4.14, 16.81], [8.78, 1.38, 16.84], [13.54, 4.14, 16.82], [6.16, 2.41, 9.44]], "top_of_the_easiest_route_A": [[4.13, 1.4, 21.06], [4.1, -1.3, 20.88], [6.51, -0.01, 20.89], [1.77, -2.74, 21.06], [-0.66, -1.3, 20.88], [1.76, -0.01, 20.89], [0.09, -2.74, 18.99], [4.83, 0.02, 18.95], [4.85, -2.74, 18.99], [2.44, -1.38, 18.91], [2.47, -4.11, 18.95], [7.2, -1.38, 18.91], [11.24, 5.53, 21.06], [11.22, 2.83, 20.88], [13.63, 4.13, 20.89], [8.88, 1.4, 21.06], [6.46, 2.83, 20.88], [8.87, 4.13, 20.89], [7.21, 1.39, 18.99], [11.94, 4.15, 18.95], [11.97, 1.39, 18.99], [9.56, 2.75, 18.91], [9.59, 0.02, 18.95], [14.32, 2.75, 18.91], [3.0, -0.59, 23.1], [5.33, -1.98, 23.14], [5.42, 0.79, 23.13], [0.64, -4.72, 23.1], [0.58, -1.98, 23.14], [3.06, -3.34, 23.13], [7.36, 1.49, 2.03], [7.42, -1.25, 2.03], [2.59, -4.04, 2.02], [5.0, -2.65, 2.03], [2.66, -1.25, 2.03], [4.95, 0.09, 2.02], [6.18, -0.58, 4.16], [6.14, 2.15, 4.16], [1.46, -3.32, 4.16], [1.42, -0.58, 4.16], [3.78, -1.98, 4.16], [3.82, 0.81, 4.16], [8.56, -0.58, 6.28], [6.21, 0.82, 6.29], [1.4, -1.99, 6.29], [3.8, -0.58, 6.28], [3.86, -3.31, 6.28], [6.16, -1.99, 6.29], [4.98, 1.47, 8.45], [7.34, 0.05, 8.41], [0.27, -1.24, 8.41], [2.63, -2.66, 8.44], [2.58, 0.05, 8.41], [5.03, -1.24, 8.41], [0.14, -2.66, 10.48], [7.31, -1.35, 10.67], [2.52, -4.05, 10.64], [4.9, -2.67, 10.48], [2.54, -1.35, 10.65], [4.91, 0.14, 10.65], [-0.7, -1.38, 12.61], [4.02, 1.38, 12.66], [4.17, -1.35, 12.5], [1.66, 0.02, 12.54], [1.59, -2.84, 12.57], [6.44, 0.02, 12.58], [0.08, -2.76, 14.73], [4.84, 0.01, 14.75], [4.84, -2.75, 14.72], [2.44, -1.36, 14.84], [2.47, -4.13, 14.75], [7.21, -1.38, 14.74], [-0.72, -1.37, 16.81], [4.02, 1.38, 16.84], [4.06, -1.37, 16.82], [1.65, 0.03, 16.84], [1.65, -2.77, 16.85], [6.42, 0.01, 16.81], [10.11, 3.54, 23.1], [12.45, 2.16, 23.14], [12.54, 4.92, 23.13], [7.76, -0.59, 23.1], [7.69, 2.16, 23.14], [10.18, 0.79, 23.13], [14.48, 5.62, 2.03], [14.53, 2.88, 2.03], [9.7, 0.09, 2.02], [12.12, 1.49, 2.03], [9.77, 2.88, 2.03], [12.06, 4.22, 2.02], [13.29, 3.55, 4.16], [13.25, 6.29, 4.16], [8.58, 0.81, 4.16], [8.54, 3.55, 4.16], [10.89, 2.15, 4.16], [10.94, 4.94, 4.16], [15.68, 3.55, 6.28], [13.33, 4.95, 6.28], [8.52, 2.14, 6.29], [10.92, 3.55, 6.28], [10.97, 0.82, 6.28], [13.27, 2.14, 6.29], [12.1, 5.6, 8.45], [14.45, 4.18, 8.4], [7.38, 2.89, 8.41], [9.74, 1.48, 8.45], [9.69, 4.18, 8.39], [12.14, 2.89, 8.42], [7.28, 1.48, 10.5], [14.42, 2.78, 10.67], [9.63, 0.1, 10.66], [12.03, 1.47, 10.5], [9.67, 2.78, 10.67], [11.98, 4.23, 10.66], [6.41, 2.74, 12.61], [11.14, 5.5, 12.64], [11.17, 2.74, 12.6], [8.79, 4.13, 12.54], [8.78, 1.37, 12.66], [13.53, 4.13, 12.56], [7.2, 1.38, 14.72], [11.94, 4.14, 14.74], [11.95, 1.38, 14.73], [9.57, 2.76, 14.74], [9.59, 0.01, 14.75], [14.33, 2.76, 14.75], [6.4, 2.76, 16.81], [11.13, 5.51, 16.84], [11.16, 2.76, 16.81], [8.78, 4.14, 16.81], [8.78, 1.38, 16.84], [13.53, 4.14, 16.81], [2.76, -1.84, 13.26]]}, "notes_on_the_results": {"doubts": ["For H as an interstitial, at the interface: it probably lies lower just beyond the searched zone, so it may not stay at the interface."]}, "run_times": ["search for forms and paths on the learned potential PET-MAD (133 atoms): 2,588 s on 16 vCPUs (AMD EPYC).", "r²SCAN relaxations of forms, paths and saddles in the DFT code, 8 runs (133 atoms): 18 to 93 s each on one H100.", "force constants on the learned potential PET-MAD, from which DFT's optimiser starts, 4 runs (133 atoms): 52 to 76 s each on 8 vCPUs (AMD EPYC, Intel Xeon).", "search for forms and paths on the learned potential PET-MAD, 12 runs (97 to 133 atoms): 2 to 1,490 s each on 8 vCPUs (AMD EPYC, Intel Xeon).", "r²SCAN single point, with a search for lower electronic states, in the DFT code, 7 runs (132 to 133 atoms): 40 to 48 s each on one H100.", "PBEsol stresses of the perfect crystal, for its lattice, in the DFT code (6 atoms): 76 s on 16 vCPUs (AMD EPYC).", "PBEsol single point, with a search for lower electronic states, in the DFT code, 5 runs (132 to 133 atoms): 24 to 39 s each on one H100.", "RPBE stresses of the perfect crystal, for its lattice, in the DFT code (6 atoms): 59 s on 16 vCPUs (AMD EPYC).", "RPBE single point, with a search for lower electronic states, in the DFT code, 5 runs (132 to 133 atoms): 21 to 34 s each on one H100.", "r²SCAN relaxations of forms, paths and saddles in the DFT code, 7 runs (97 atoms): 69 to 1,490 s each on 8 vCPUs (AMD EPYC, Intel Xeon).", "r²SCAN single point, with a search for lower electronic states, in the DFT code, 4 runs (96 to 97 atoms): 359 to 779 s each on 8 vCPUs (AMD EPYC, Intel Xeon).", "PBEsol single point, with a search for lower electronic states, in the DFT code, 3 runs (96 to 97 atoms): 237 to 788 s each on 8 vCPUs (AMD EPYC, AMD EPYC 9755, Intel Xeon).", "RPBE single point, with a search for lower electronic states, in the DFT code, 3 runs (96 to 97 atoms): 202 to 385 s each on 8 vCPUs (AMD EPYC, Intel Xeon)."]}